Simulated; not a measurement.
{"series": "Wet etching by water, helped by H₃PO₄, with 3 further water molecules: Si–H on cages cut from silicon", "what_changes": "the site", "about": "These values are gathered from the members' own records, and the series may have further members that aren't given here. A pair of members is compared in the methods that have both. The methods disagree on it if two put it in opposite orders, each by more than any stated margin, and it's otherwise too close to tell if one is within that margin. Signs are counted likewise. A percentage is null where the mean size is within the margin. Agreement between methods doesn't show that they're right.", "quantities": [{"quantity": "the free-energy barrier at 25 °C, in kJ/mol, as the largest rise from the separate reactants, their complex or an intermediate", "methods_and_checks": ["Each cluster is a free molecule, whose name gives the bond that breaks after a dash, or as atoms 1 and 2 of its SMILES, and one step's rate isn't a film's etch rate. The functionals' values are def2-TZVPD single points by PySCF 2.15.1, in SMD water unless another continuum is named, on B3LYP-D4's structures, which a learned potential proposed, and with B3LYP-D4's vibrations. Any CCSD(T) is Psi4 1.11's DLPNO, with MP2's correction to the basis limit and ωB97M-V's solvation. The separate reactants are the cluster alone, and the etchant with its waters, each at 1 mol/L but for water, which is pure. Every method's barrier is along the path whose top is the lowest found by ωB97M-V, though it may start from a minimum beside that path, and every method's highest free energy is on that same path, which needn't be the lowest by the other methods. These calculations missed their check against measurements. ωB97M-V's barriers are 13 kJ/mol (17%) off on average for molecules in water, and order 49 of 53 clearly different pairs rightly, but its differences are about as far off as the measured ones are large. Against films' etch rates it's 27 kJ/mol (30%) off for Si, Ge and their compounds, and 44 (54%) too low for metals' oxides. It orders only 24 of 35 clear pairs of films rightly, and wrongly makes nitride faster than silica in dilute HF, and Ge slower than Si in H₂O₂.", "Water's own path also runs in such a bath, so a barrier above water's doesn't mean that this etchant slows the step."], "members": [{"member": "Si–H at a corner of a ten-atom cage cut from silicon and capped with H, as on a (111) face", "note": "Associative.", "ωB97M-V": 161.7, "PBE0-D3(BJ)": 142.1, "r²SCAN-D4": 134.5, "LC-ωPBE-D3(BJ)": 162.6, "ωB97M-V in C-PCM": 172.7}, {"member": "SiH–H on an edge of a ten-atom cage cut from silicon and capped with H, as on a (100) face", "note": "Direct.", "ωB97M-V": 141.2, "PBE0-D3(BJ)": 131.6, "r²SCAN-D4": 127.2, "LC-ωPBE-D3(BJ)": 134.6, "ωB97M-V in C-PCM": 154.6}, {"member": "Si(OH)–H on an edge of a ten-atom cage cut from silicon and capped with H, as on a (100) face", "note": "Associative.", "ωB97M-V": 109.7, "PBE0-D3(BJ)": 94.7, "r²SCAN-D4": 87.3, "LC-ωPBE-D3(BJ)": 104.2, "ωB97M-V in C-PCM": 125.1}, {"member": "Si–H on the dimer of a nine-atom cage cut from Si(100) and capped with H", "note": "Associative.", "ωB97M-V": 148.3, "PBE0-D3(BJ)": 128.7, "r²SCAN-D4": 121.6, "LC-ωPBE-D3(BJ)": 146.9, "ωB97M-V in C-PCM": 159.3}], "agreement": {"margin": 4.0, "all methods": {"on_each_member's_sign": {"agree": 4, "disagree": 0}, "on_each_pair's_order": {"agree": 5, "disagree": 1}}, "PBE0-D3(BJ) against ωB97M-V": {"on_each_member's_sign": {"agree": 4, "disagree": 0}, "on_each_pair's_order": {"agree": 5, "disagree": 0, "too_close_to_tell": 1}, "mean_difference": -16.0, "mean_absolute_difference_as_percent_of_the_mean_size": 11.4, "mean_absolute_difference_in_changes_between_members_as_percent_of_their_mean_size": 21.2}, "r²SCAN-D4 against ωB97M-V": {"on_each_member's_sign": {"agree": 4, "disagree": 0}, "on_each_pair's_order": {"agree": 5, "disagree": 1}, "mean_difference": -22.6, "mean_absolute_difference_as_percent_of_the_mean_size": 16.1, "mean_absolute_difference_in_changes_between_members_as_percent_of_their_mean_size": 26.9}, "LC-ωPBE-D3(BJ) against ωB97M-V": {"on_each_member's_sign": {"agree": 4, "disagree": 0}, "on_each_pair's_order": {"agree": 6, "disagree": 0}, "mean_difference": -3.15, "mean_absolute_difference_as_percent_of_the_mean_size": 2.6, "mean_absolute_difference_in_changes_between_members_as_percent_of_their_mean_size": 16.3}, "ωB97M-V in C-PCM against ωB97M-V": {"on_each_member's_sign": {"agree": 4, "disagree": 0}, "on_each_pair's_order": {"agree": 6, "disagree": 0}, "mean_difference": 12.7, "mean_absolute_difference_as_percent_of_the_mean_size": 9.1, "mean_absolute_difference_in_changes_between_members_as_percent_of_their_mean_size": 9.6}}}, {"quantity": "the path's highest free energy above the separate reactants at 25 °C, in kJ/mol", "methods_and_checks": ["Each cluster is a free molecule, whose name gives the bond that breaks after a dash, or as atoms 1 and 2 of its SMILES, and one step's rate isn't a film's etch rate. The functionals' values are def2-TZVPD single points by PySCF 2.15.1, in SMD water unless another continuum is named, on B3LYP-D4's structures, which a learned potential proposed, and with B3LYP-D4's vibrations. Any CCSD(T) is Psi4 1.11's DLPNO, with MP2's correction to the basis limit and ωB97M-V's solvation. The separate reactants are the cluster alone, and the etchant with its waters, each at 1 mol/L but for water, which is pure. Every method's barrier is along the path whose top is the lowest found by ωB97M-V, though it may start from a minimum beside that path, and every method's highest free energy is on that same path, which needn't be the lowest by the other methods. These calculations missed their check against measurements. ωB97M-V's barriers are 13 kJ/mol (17%) off on average for molecules in water, and order 49 of 53 clearly different pairs rightly, but its differences are about as far off as the measured ones are large. Against films' etch rates it's 27 kJ/mol (30%) off for Si, Ge and their compounds, and 44 (54%) too low for metals' oxides. It orders only 24 of 35 clear pairs of films rightly, and wrongly makes nitride faster than silica in dilute HF, and Ge slower than Si in H₂O₂.", "Water's own path also runs in such a bath, so a barrier above water's doesn't mean that this etchant slows the step."], "members": [{"member": "Si–H at a corner of a ten-atom cage cut from silicon and capped with H, as on a (111) face", "ωB97M-V": 161.7, "PBE0-D3(BJ)": 142.1, "r²SCAN-D4": 134.5, "LC-ωPBE-D3(BJ)": 162.6, "ωB97M-V in C-PCM": 172.7}, {"member": "SiH–H on an edge of a ten-atom cage cut from silicon and capped with H, as on a (100) face", "ωB97M-V": 141.2, "PBE0-D3(BJ)": 131.6, "r²SCAN-D4": 127.2, "LC-ωPBE-D3(BJ)": 134.6, "ωB97M-V in C-PCM": 154.6}, {"member": "Si(OH)–H on an edge of a ten-atom cage cut from silicon and capped with H, as on a (100) face", "ωB97M-V": 109.7, "PBE0-D3(BJ)": 94.7, "r²SCAN-D4": 87.3, "LC-ωPBE-D3(BJ)": 104.2, "ωB97M-V in C-PCM": 125.1}, {"member": "Si–H on the dimer of a nine-atom cage cut from Si(100) and capped with H", "ωB97M-V": 148.3, "PBE0-D3(BJ)": 128.7, "r²SCAN-D4": 121.6, "LC-ωPBE-D3(BJ)": 146.9, "ωB97M-V in C-PCM": 159.3}], "agreement": {"margin": 4.0, "all methods": {"on_each_member's_sign": {"agree": 4, "disagree": 0}, "on_each_pair's_order": {"agree": 5, "disagree": 1}}, "PBE0-D3(BJ) against ωB97M-V": {"on_each_member's_sign": {"agree": 4, "disagree": 0}, "on_each_pair's_order": {"agree": 5, "disagree": 0, "too_close_to_tell": 1}, "mean_difference": -16.0, "mean_absolute_difference_as_percent_of_the_mean_size": 11.4, "mean_absolute_difference_in_changes_between_members_as_percent_of_their_mean_size": 21.2}, "r²SCAN-D4 against ωB97M-V": {"on_each_member's_sign": {"agree": 4, "disagree": 0}, "on_each_pair's_order": {"agree": 5, "disagree": 1}, "mean_difference": -22.6, "mean_absolute_difference_as_percent_of_the_mean_size": 16.1, "mean_absolute_difference_in_changes_between_members_as_percent_of_their_mean_size": 26.9}, "LC-ωPBE-D3(BJ) against ωB97M-V": {"on_each_member's_sign": {"agree": 4, "disagree": 0}, "on_each_pair's_order": {"agree": 6, "disagree": 0}, "mean_difference": -3.15, "mean_absolute_difference_as_percent_of_the_mean_size": 2.6, "mean_absolute_difference_in_changes_between_members_as_percent_of_their_mean_size": 16.3}, "ωB97M-V in C-PCM against ωB97M-V": {"on_each_member's_sign": {"agree": 4, "disagree": 0}, "on_each_pair's_order": {"agree": 6, "disagree": 0}, "mean_difference": 12.7, "mean_absolute_difference_as_percent_of_the_mean_size": 9.1, "mean_absolute_difference_in_changes_between_members_as_percent_of_their_mean_size": 9.6}}}]}